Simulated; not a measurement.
{"subject": "Segregation of Sn to the (10-13)[1-210] symmetric tilt boundary of Ru (hcp)", "series": ["Guests at the (10-13)[1-210] symmetric tilt boundary of Ru (hcp), in which the guest changes", "Sn at the grain boundaries of Ru (hcp), in which the boundary changes", "Sn at the (10-13)[1-210] symmetric tilt boundary of hcp metals, in which the host changes"], "method": "Plane-wave PAW r²SCAN, at a cutoff of 450 eV, with no spin–orbit coupling, zero-point energy or entropy. The periodic cell has 132 sites and one guest for every 0.67 nm² of the boundary, 8.1 Å from its images. Its size is fixed, and its second boundary, whose atoms are held, is 13.5 Å away. The learned potential PET-MAD proposed forms at the boundary from 22 starts. r²SCAN relaxed 6 of those forms, mostly the likeliest to be lowest. The perfect crystal, in a cell of 96 sites, was searched likewise. The starts had the guest both on sites and in holes, and an atom that it replaces goes to the perfect crystal. A guest beside a vacancy wasn't tried, and a large one may lie lower there. Relaxations ran to 0.015 eV/Å, looser than the program's default, on 6 k-points with a Gaussian smearing of 0.25 eV. Each energy is a single point on 30 k-points, at a smearing of 0.15 eV, with a search for lower electronic states, extrapolated to no smearing. In those the program solves a few k-points and interpolates to the rest, which isn't its default, and the search's trials take a coarser mesh. The other cells' meshes are about as dense. The other methods are such single points on r²SCAN's lowest structures, scaled to their own volume of Ru: PBEsol (360 eV, lengths × 0.9954) and RPBE (360 eV, lengths × 1.0116). Neighbours are an element's atoms up to 1.25 times as far as its nearest. A segregation energy is a form's energy less that of the guest's lowest form in the perfect crystal, so a negative one means that the boundary binds it. Whether the guest would dissolve or precipitate isn't tested.", "known_errors": "In our tests on 14 cases in metals, twice the area moved the lowest segregation energy by 0.04 eV on average (6% of the mean size, and at most 0.20 eV), and the change in the work of separation by 0.05 eV on average (5% of the mean size, and at most 0.39 eV). Harder searches on other potentials found a form over 0.05 eV lower, in the bulk or at the boundary, in none of 40 random cases, and on the faces in 1 of 40.", "lab_check": "This sort missed its lab check, of segregation energies in metals. Differences between guests' enthalpies in one metal were off by 0.43 eV, or 139% of their measured size. The median of three of our higher-energy boundaries stood for a polycrystal. Ours is the lowest site's energy at 0 K, while a measurement is made hot, and averages over many sites.", "clean_boundary": {"method": "r²SCAN", "crystal": "hcp", "disorientation_deg": 62.47, "energy_J_m2": 0.772, "excess_volume_A": 0.11, "work_of_separation_J_m2": 5.85, "roomiest_hole_radius_A": 2.06, "roomiest_hole_radius_in_the_bulk_A": 1.89, "repeat_in_coincidence_cells": 1, "found_by": "A search of 1,768 trials on interatomic potentials, ranked by the learned PET-MAD, varied the grains' slide, the boundary's number of atoms and its repeat, at the crystal's composition. r²SCAN relaxed the lowest candidates, and this is the lowest of those that ended soundly, or the simplest that ties with it."}, "in_the_perfect_crystal": [{"form": "in place of Ru", "r²SCAN": {"site_without_the_guest": {"neighbours": "12 Ru at a mean 2.67 Å", "Voronoi_volume_A3": 13.5}, "guest_to_neighbours_A": {"Ru": [2.72, 2.72, 2.72, 2.72, 2.72, 2.72, 2.76, 2.76, 2.76, 2.76, 2.76, 2.77]}, "guest_Voronoi_volume_A3": 14.5, "largest_move_of_the_host_A": 0.08, "guest_Bader_charge_e": 0.64}}], "at_the_boundary": [{"form": "in place of Ru, on the plane (the roomiest site)", "such_places_per_nm2": 4.5, "r²SCAN": {"site_without_the_guest": {"neighbours": "12 Ru at a mean 2.73 Å", "Voronoi_volume_A3": 14.6}, "guest_to_neighbours_A": {"Ru": [2.78, 2.78, 2.79, 2.79, 2.8, 2.8, 2.8, 2.8, 2.82, 2.82, 2.82, 2.82]}, "guest_Voronoi_volume_A3": 15.8, "largest_move_of_the_host_A": 0.09, "guest_Bader_charge_e": 0.58, "segregation_energy_eV": -0.82}}, {"form": "in place of Ru, 1.3 Å from the plane", "such_places_per_nm2": 9.0, "r²SCAN": {"site_without_the_guest": {"neighbours": "11 Ru at a mean 2.65 Å", "Voronoi_volume_A3": 13.8}, "guest_to_neighbours_A": {"Ru": [2.57, 2.69, 2.69, 2.69, 2.75, 2.75, 2.75, 2.79, 2.79, 2.8, 2.8]}, "guest_Voronoi_volume_A3": 15.1, "largest_move_of_the_host_A": 0.12, "guest_Bader_charge_e": 0.58, "segregation_energy_eV": -0.66}}, {"form": "in place of Ru, 2.3 Å from the plane", "such_places_per_nm2": 9.0, "r²SCAN": {"site_without_the_guest": {"neighbours": "12 Ru at a mean 2.69 Å", "Voronoi_volume_A3": 13.7}, "guest_to_neighbours_A": {"Ru": [2.66, 2.72, 2.72, 2.77, 2.77, 2.77, 2.77, 2.78, 2.78, 2.79, 2.81, 2.81]}, "guest_Voronoi_volume_A3": 14.9, "largest_move_of_the_host_A": 0.12, "guest_Bader_charge_e": 0.58, "segregation_energy_eV": -0.33}}, {"form": "in place of Ru, 1.3 Å from the plane", "such_places_per_nm2": 9.0, "r²SCAN": {"site_without_the_guest": {"neighbours": "12 Ru at a mean 2.69 Å", "Voronoi_volume_A3": 13.7}, "guest_to_neighbours_A": {"Ru": [2.71, 2.72, 2.74, 2.75, 2.75, 2.75, 2.76, 2.77, 2.79, 2.8, 2.84, 2.84]}, "guest_Voronoi_volume_A3": 15.0, "largest_move_of_the_host_A": 0.13, "guest_Bader_charge_e": 0.6, "segregation_energy_eV": -0.29}}, {"form": "in place of Ru, on the plane (the tightest site)", "such_places_per_nm2": 4.5, "r²SCAN": {"site_without_the_guest": {"neighbours": "12 Ru at a mean 2.67 Å", "Voronoi_volume_A3": 13.4}, "guest_to_neighbours_A": {"Ru": [2.68, 2.68, 2.71, 2.71, 2.71, 2.71, 2.76, 2.76, 2.76, 2.76, 2.8, 2.8]}, "guest_Voronoi_volume_A3": 14.5, "largest_move_of_the_host_A": 0.1, "guest_Bader_charge_e": 0.59, "segregation_energy_eV": -0.2}}, {"form": "in place of Ru, 3.6 Å from the plane", "such_places_per_nm2": 9.0, "r²SCAN": {"site_without_the_guest": {"neighbours": "12 Ru at a mean 2.68 Å", "Voronoi_volume_A3": 13.6}, "guest_to_neighbours_A": {"Ru": [2.71, 2.71, 2.71, 2.73, 2.73, 2.75, 2.77, 2.77, 2.78, 2.78, 2.79, 2.79]}, "guest_Voronoi_volume_A3": 14.7, "largest_move_of_the_host_A": 0.09, "guest_Bader_charge_e": 0.6, "segregation_energy_eV": -0.06}}], "lowest_form": {"segregation_energy_eV": {"r²SCAN": -0.82, "PBEsol": -0.85, "RPBE": -0.78}, "agreement": "The methods agree on the sign. In r²SCAN, PBEsol and RPBE the boundary binds the guest. They span 0.07 eV, or 8% of the largest."}, "cohesion": {"method": "The cell is parted at the weakest cut that was found for the clean boundary (others may be as weak) by 13 Å of vacuum, with a dipole correction, and relaxed. The change in the work of separation is the guest's energy on the faces less that in its lowest form at the boundary (Rice and Wang's measure), so a positive one strengthens it and a negative one embrittles it. This is ideal brittle parting, with no plasticity, and it matters only as far as the guest gathers there. r²SCAN relaxed 4 of the potential's forms on the faces.", "lab_check": "This sort passed its lab check, of the sign of a guest's effect on cohesion in metals. Most of those measurements are loose, and the size of the change is unchecked.", "doubts": ["Some of these results are doubtful; see the notes after them."], "with_the_guest_in_its_lowest_form_on_or_just_under_either_face": {"form": "in place of Ru, 0.4 Å beyond the outermost plane of a face", "r²SCAN": {"site_without_the_guest": {"neighbours": "7 Ru at a mean 2.60 Å"}, "guest_off_that_site_A": 0.4, "guest_to_neighbours_A": {"Ru": [2.79, 2.79, 2.83, 2.83, 2.85, 2.85, 2.9]}, "largest_move_of_the_host_A": 0.1, "guest_Bader_charge_e": 0.27, "change_in_work_function_eV": -0.05, "segregation_energy_eV": -2.91}, "change_in_work_of_separation_eV_per_guest": {"r²SCAN": -2.08, "PBEsol": -2.15, "RPBE": -1.94}, "at_this_coverage": {"r²SCAN": {"J_m2": -0.5, "percent_of_the_clean_work": -8.5}}, "agreement": "The methods agree on the sign. In r²SCAN, PBEsol and RPBE it lowers the work of separation of the boundary. They span 0.21 eV, or 10% of the largest."}, "with_the_guest_left_where_that_cut_finds_it": {"form": "in place of Ru, 0.2 Å beyond the outermost plane of a face", "r²SCAN": {"site_without_the_guest": {"neighbours": "7 Ru at a mean 2.61 Å"}, "guest_off_that_site_A": 0.42, "guest_to_neighbours_A": {"Ru": [2.78, 2.78, 2.83, 2.83, 2.84, 2.88, 2.88]}, "largest_move_of_the_host_A": 0.07, "guest_Bader_charge_e": 0.29, "change_in_work_function_eV": -0.04, "segregation_energy_eV": -2.82}, "change_in_work_of_separation_eV_per_guest": {"r²SCAN": -2.0, "PBEsol": -2.09, "RPBE": -1.88}, "at_this_coverage": {"r²SCAN": {"J_m2": -0.48, "percent_of_the_clean_work": -8.2}}, "agreement": "The methods agree on the sign. In r²SCAN, PBEsol and RPBE it lowers the work of this parting, which isn't the easiest. They span 0.21 eV, or 10% of the largest."}, "notes_on_the_results": {"doubts": ["In r²SCAN, on the faces, the cell without the guest is magnetic, which may be an artefact."]}}, "structure": {"about": "The lowest form at the boundary, relaxed in r²SCAN, in Å, from the guest outwards. The boundary is normal to z.", "cell": [[8.112, 0.0, 0.0], [4.056, 8.217, 0.0], [0.0, 0.0, 26.949]], "atoms": "Sn 0.00 0.00 0.00; Ru 0.00 2.46 -1.30; Ru 0.00 2.46 1.30; Ru 2.79 -0.08 0.00; Ru -2.79 -0.08 0.00; Ru -1.37 0.41 -2.41; Ru -1.37 0.41 2.41; Ru 1.37 0.41 -2.41; Ru 1.37 0.41 2.41; Ru 1.36 -2.06 -1.37; Ru -1.36 -2.06 -1.37; Ru -1.36 -2.06 1.37; Ru 1.36 -2.06 1.37; Ru -2.69 2.39 -1.26; Ru -2.70 2.40 1.26; Ru 2.70 2.39 -1.26; Ru 2.70 2.40 1.26; Ru 0.00 -3.85 0.00; Ru 0.00 -1.63 -3.59; Ru 0.00 -1.64 3.59; Ru 0.00 2.13 -3.85; Ru 0.00 2.13 3.85; Ru 4.06 0.38 2.32; Ru 4.06 0.38 -2.32; Ru -2.70 -3.87 0.00; Ru -4.06 -2.02 -1.35; Ru -4.06 -2.02 1.35; Ru -2.70 -1.62 -3.60; Ru 2.71 -1.62 -3.60; Ru -2.71 -1.62 3.60; Ru 2.71 -1.62 3.60; Ru 0.00 -4.08 2.62; Ru 0.00 -4.08 -2.62; Ru 2.71 2.14 -3.86; Ru -2.71 2.14 -3.86; Ru 2.71 2.14 3.86; Ru -2.71 2.14 3.86; Ru 1.36 0.13 -5.03; Ru -1.36 0.13 -5.03; Ru -1.36 0.13 5.03; Ru 1.36 0.13 5.03; Ru -2.69 -4.04 -2.63; Ru -2.69 -4.04 2.63; Ru -1.35 -3.63 -4.83; Ru 1.35 -3.63 -4.83; Ru 1.35 -3.63 4.83; Ru -1.35 -3.63 4.83; Ru 4.06 0.14 -5.02; Ru 4.06 0.14 5.02; Ru 0.00 -1.85 -6.24; Ru 0.00 -1.85 6.24; Ru -5.40 -3.87 0.00; Ru -1.35 2.58 -6.04; Ru 1.35 2.58 6.04; Ru 1.35 2.58 -6.04; Ru -1.35 2.58 6.04; Ru 2.70 -1.85 -6.24; Ru -2.70 -1.85 -6.24; Ru 2.70 -1.85 6.24; Ru -2.70 -1.85 6.24; Ru -5.42 -4.04 -2.63; Ru -5.42 -4.04 2.63; Ru 0.00 0.58 -7.25; Ru -4.05 -3.63 -4.83; Ru 0.00 0.58 7.25; Ru -4.06 -3.63 4.83; Ru 4.06 2.58 -6.05; Ru 4.06 2.59 6.05; Ru 2.71 0.59 -7.26; Ru -2.71 0.59 -7.26; Ru 2.71 0.59 7.26; Ru -2.71 0.59 7.26; Ru 1.35 -3.85 -7.45; Ru -1.35 -3.85 -7.45; Ru 1.35 -3.85 7.45; Ru -1.35 -3.85 7.46; Ru -1.35 -1.41 -8.48; Ru 1.35 -1.41 -8.48; Ru -1.35 -1.40 8.48; Ru 1.35 -1.40 8.48; Ru -1.35 2.36 -8.67; Ru 1.35 2.36 -8.67; Ru 1.35 2.36 8.67; Ru -1.35 2.36 8.67; Ru -4.06 -3.86 -7.45; Ru -4.06 -3.86 7.45; Ru -4.06 -1.40 -8.49; Ru -4.06 -1.40 8.49; Ru 4.05 2.36 -8.67; Ru 4.06 2.36 8.67; Ru 0.00 0.36 -9.91; Ru 0.00 0.36 9.91; Ru 0.00 -3.40 -9.64; Ru 0.00 -3.40 9.64; Ru 2.70 0.36 -9.91; Ru -2.70 0.36 -9.91; Ru 2.70 0.36 9.91; Ru -2.70 0.36 9.91; Ru -2.70 -3.40 -9.64; Ru -2.70 -3.40 9.64; Ru 0.00 2.80 -10.86; Ru 0.00 2.80 10.86; Ru 1.35 -1.66 -11.16; Ru -1.35 -1.66 -11.16; Ru 1.35 -1.66 11.16; Ru -1.35 -1.66 11.16; Ru 2.70 2.80 -10.86; Ru 2.70 2.80 10.86; Ru -5.41 -3.40 -9.64; Ru -5.41 -3.40 9.64; Ru -4.06 -1.66 -11.15; Ru -4.06 -1.66 11.15; Ru 1.35 0.74 -12.14; Ru -1.35 0.74 -12.14; Ru 1.35 0.74 12.14; Ru -1.35 0.74 12.14; Ru 5.41 2.80 -10.86; Ru 5.41 2.80 10.86; Ru 0.00 -3.67 -12.22; Ru 0.00 -3.67 12.22; Ru 4.06 0.74 -12.14; Ru 4.06 0.74 12.14; Ru -2.70 -3.67 -12.22; Ru -2.70 -3.67 12.22; Ru 0.00 -1.19 -13.47; Ru 0.00 2.57 -13.47; Ru 2.70 -1.19 -13.47; Ru -2.70 -1.19 -13.47; Ru -5.41 -3.67 -12.22; Ru -5.41 -3.67 12.22; Ru 2.70 2.57 -13.47; Ru -2.70 2.57 -13.47"}, "run_times": ["relaxations with the learned potential PET-MAD, which propose the guest's sites, 3 runs (96 to 132 atoms): 75 to 183 s each on 16 vCPUs (AMD EPYC, Intel Xeon).", "r²SCAN relaxation, 13 runs (96 to 132 atoms): 79 to 758 s each on 8 vCPUs (AMD EPYC, Intel Xeon).", "r²SCAN single point, with a search for lower electronic states, in the DFT code, 2 runs (96 atoms): 659 to 1,020 s each on 8 vCPUs (AMD EPYC).", "PBEsol stresses of the perfect crystal, for its lattice, in the DFT code (2 atoms): 13 s on 16 vCPUs (AMD EPYC).", "PBEsol single point, with a search for lower electronic states, in the DFT code, 2 runs (96 atoms): 295 to 375 s each on 8 vCPUs (AMD EPYC).", "RPBE stresses of the perfect crystal, for its lattice, in the DFT code (2 atoms): 13 s on 16 vCPUs (AMD EPYC).", "RPBE single point, with a search for lower electronic states, in the DFT code, 2 runs (96 atoms): 255 to 399 s each on 8 vCPUs (AMD EPYC).", "r²SCAN single point, with a search for lower electronic states, in the DFT code, 7 runs (132 atoms): 821 to 2,061 s each on 16 vCPUs (AMD EPYC, Intel Xeon).", "PBEsol single point, with a search for lower electronic states, in the DFT code (132 atoms): 444 s on 16 vCPUs (AMD EPYC).", "PBEsol single point, with a search for lower electronic states, in the DFT code, 2 runs (132 atoms): 26 to 39 s each on one H200.", "RPBE single point, with a search for lower electronic states, in the DFT code (132 atoms): 971 s on 16 vCPUs (Intel Xeon).", "RPBE single point, with a search for lower electronic states, in the DFT code, 2 runs (132 atoms): 26 to 37 s each on one H200.", "r²SCAN relaxation, 5 runs (132 to 133 atoms): 399 to 955 s each on 16 vCPUs (AMD EPYC, Intel Xeon).", "r²SCAN single point, with a search for lower electronic states, in the DFT code (132 atoms): 282 s on one H200.", "r²SCAN single point, with a search for lower electronic states, in the DFT code, 3 runs (132 to 133 atoms): 4,749 to 6,224 s each on 32 vCPUs (AMD EPYC, Intel Xeon).", "PBEsol single point, with a search for lower electronic states, in the DFT code, 2 runs (132 atoms): 36 s each on one H100.", "RPBE single point, with a search for lower electronic states, in the DFT code, 2 runs (132 atoms): 41 to 45 s each on one H100."]}